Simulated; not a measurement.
{"formula": "Fr2Te2Se3", "space_group": "C2/m", "property": "electric field gradients and quadrupole couplings", "method": {"name": "r²SCAN+rVV10", "program": "dft", "known_error": "In our tests on 74 crystals, 83 quadrupole couplings of various elements lay typically 10% from the measured ones, and within 25% four times in five, though small ones can be far off."}, "notes": ["The gradients are for atoms at rest. Vzz is the tensor's principal value of largest size. A site's number counts its element's sites in the structure's order.", "Spin–orbit coupling is left out, which can move the gradients at and beside Te. In our tests it moved some heavy elements' by next to nothing, and Bi's in Bi₂Se₃ by over half.", "We haven't compared a gradient at Fr with measurement, so the known error doesn't cover it.", "The remaining notes are on the crystal's structure and ground state.", "Nearly all the compounds of Fr from which the hull is built are copies of like elements' compounds, so a missing competing phase is likelier than usual."], "caution": "Some of these results are doubtful; see the notes after them.", "structure": {"cell": {"a": 13.769, "b": 5.459, "c": 7.334, "beta": 73.4}, "sites": [["Fr", "4i", 0.3962, 0, 0.7806], ["Te", "4i", 0.146, 0, 0.6472], ["Se", "2a", 0, 0, 0], ["Se", "4i", 0.3114, 0, 0.3129]], "relaxed_in": "r²SCAN+rVV10", "starting_structure": "a guess, made by putting other elements into another crystal's structure, with its cell estimated from like compounds, by learned potentials and a fit to DFT's volumes"}, "values": {"sites": {"Fr": {"Vzz_1e21_V_per_m2": 16.0, "asymmetry": 0.67, "Vzz_axis": "at 87° to its shortest bond (to Se)"}, "Te": {"Vzz_1e21_V_per_m2": -90.9, "asymmetry": 0.25}, "Se1": {"Vzz_1e21_V_per_m2": 47.9, "asymmetry": 0.13}, "Se2": {"Vzz_1e21_V_per_m2": -32.6, "asymmetry": 0.87}}}, "ground_state": {"method": "r²SCAN+rVV10", "program": "dft", "energy_above_hull_meV_per_atom": 45, "magnetic_order": "none"}, "notes_on_the_results": {"notes": ["At Te, Se1 and Se2, a coarser mesh of k-points may change the gradient by up to a quarter, or by 0.04 × 10²¹ V/m² where it is small.", "Where the asymmetry is near 1, Vzz's sign and axis say little.", "The remaining notes are on the crystal's structure and ground state.", "The crystal's relaxation moved far from the starting structure.", "The ground state's bands, in r²SCAN+rVV10, touch or overlap only slightly, and that functional can close a real gap."]}, "run_times": {"this_property": ["r²SCAN+rVV10 single point with electric field gradients, 2 runs (7 atoms): 33 s (768 k-points) and 94 s (1,617 k-points) on 16 vCPUs (Intel Xeon)."]}}